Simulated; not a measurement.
{"material": "I-42d CuAlS₂(101) on Pm-3m Ca₃PN(110)", "family": "junctions of semiconductors and insulators", "design": {"substrate": "Ca3PN", "film": "CuAlS2", "fit": 1}, "method": "One abrupt interface between two stoichiometric slabs in vacuum, at 0 K, with the film strained to the substrate. Indices are on the axes of each space group's standard setting. Each crystal was relaxed beforehand in r²SCAN+rVV10 in VASP. The learned potential PET-MAD ranked its faces and endings, and with D3 chose the arrangement, and but for magnetic metals and some other magnets set the film's thinning and inner displacements and each slab's far face, which DFT holds as they are. r²SCAN+rVV10 in our DFT code (PAW, 480 eV, dipole correction) relaxed up to 6 Å on each side of the interface, and the same atoms of each slab alone, for up to three pairs of endings. The values are those of the pair with the highest work of separation less the cost of its two cuts, which is the potential's less what the bare slabs gain in DFT. Band edges are those of the unstrained bulk crystals in HSE06, plus any spin–orbit shift from r²SCAN in VASP, lined up by the atoms' potentials in each slab's middle, and followed to the interface along any field there.", "check_against_measurements": {"summary": "The valence offsets were compared with published measurements on 103 pairs, whatever face was measured, and the conduction offsets on 40, many of them derived from measured gaps. They were 0.91 and 0.93 eV off (root mean square). Half of the valence offsets were within 0.38 eV, but 19 missed by over 1 eV, and the worst by 3.9 eV. Sorted afterwards, those with a face that is said to be made neutral by a partly filled plane, or with a warning of a field, did no better than predicting no change, and those with a gap of over 6 eV were about 1.2 eV off. The work and the dipole are unchecked. About a fifth of the library was added after this comparison: most of its magnets, ordered alloys and semimetals, every crystal of over 24 atoms, and those with Pr, Nd or a noble gas.", "properties": {"valence offset": {"bar": "missed, with a mean error in a change of 0.92 eV, against a bar of 0.35 and 1.76 for predicting no change", "least_change_taken_as_resolved": "0.95 eV"}, "conduction offset": {"bar": "missed, with a mean error in a change of 0.70 eV, against a bar of 0.35 and 1.42 for predicting no change", "least_change_taken_as_resolved": "0.95 eV"}}}, "known_limit": "Our DFT code often warns that a k-mesh, which is shifted off Γ, lacks the crystal's symmetry. For 107 bulk crystals with that warning, the HSE06 gaps were within 0.1 eV of VASP's. Its effect on the slabs is untested.", "warnings": ["Nothing tests how far the two crystals would react in time, or whether this interface could be grown. Other faces, endings or oxygen contents can give very different values."], "caution": "Some of these results are doubtful; see the notes after them.", "substrate": {"formula": "Ca3PN", "space_group": "Pm-3m", "lattice_lengths_A": [4.697, 4.697, 4.697], "face": "(110)", "cells_in_the_ending": 1, "outer_planes_before_relaxing": "Ca, CaPN at 1.7 Å (the cut goes through a plane of Ca₂, and leaves it partly filled, with Ca)", "on_the_relaxed_bare_face": "each element's outermost atom lies at a depth of 0.0 Å for Ca, 1.0 Å for N and 1.3 Å for P", "hse06_gap_eV": 1.62, "r2scan_rvv10_gap_without_spin_orbit_coupling_eV": 1.11, "spin_orbit_coupling_included": false, "bare_ionisation_energy_eV": 2.19, "bare_electron_affinity_eV": 0.57}, "film": {"formula": "CuAlS2", "space_group": "I-42d", "lattice_lengths_A": [5.277, 5.277, 10.446], "face": "(101)", "cells_in_the_ending": 1, "outer_planes_before_relaxing": "Cu, S at 0.6 Å, Cu at 1.2 Å, S at 1.8 Å", "on_the_relaxed_bare_face": "each element's outermost atom lies at a depth of 0.0 Å for S, 0.5 Å for Cu and 1.9 Å for Al", "note": "The lattice lengths are the unstrained crystal's, and the bare levels the strained film's.", "hse06_gap_eV": 3.14, "r2scan_rvv10_gap_without_spin_orbit_coupling_eV": 2.24, "spin_orbit_coupling_included": true, "bare_ionisation_energy_eV": 6.25, "bare_electron_affinity_eV": 3.11}, "fit": "3 cells of CuAlS₂(101) on 3 of Ca₃PN(110), with [11-1] along [1-10], in 93.6 Å² and 201 atoms; the film is strained by +3.5% and −2.4% in the plane and −0.2% along its normal", "values": {"valence_offset_eV": -2.34, "conduction_offset_eV": -0.82, "work_of_separation_J_per_m2": 1.24, "shortest_distance_across_A": 1.85, "interface_dipole_eV": 1.72, "alignment": "staggered (type II), with the lower conduction edge in CuAlS₂ and the higher valence edge in Ca₃PN"}, "standard_errors": {}, "definitions": {"valence_offset_eV": "The film's valence edge less the substrate's.", "conduction_offset_eV": "The film's conduction edge less the substrate's.", "work_of_separation_J_per_m2": "The energy to part the interface into two relaxed slabs, with the film still strained.", "shortest_distance_across_A": "The shortest distance between an atom of the substrate and one of the film.", "interface_dipole_eV": "How far joining raises the film's levels against the substrate's, from where a common vacuum level puts them."}, "search": ["the learned potential PET-MAD, with D3's dispersion, relaxed 32 placings of 2 pairs of endings, and has a work of separation of 1.41 J/m² for this one", "Ca₃PN ends, before relaxing and in one cell of its face, in Ca, CaPN at 1.7 Å (the cut goes through a plane of Ca₂, and leaves it partly filled, with Ca)", "CuAlS₂ ends, before relaxing and in one cell of its face, in Cu, S at 0.6 Å, Cu at 1.2 Å, S at 1.8 Å"], "other_endings": ["in the same DFT with CuAlS₂ ending in S, Al at 0.6 Å, S at 1.1 Å, Al at 1.7 Å, which ranks 0.27 J/m² behind: valence offset −2.07 eV, conduction offset −0.56 eV, dipole +2.34 eV and work of separation 0.95 J/m², with a bare ionisation energy of 6.61 eV for CuAlS₂ and Al–P nearest across (its joined cell's furthest atom, of Al, moved 1.32 Å; less sure, for a rearranged joined cell)"], "bonding": "shortest distance across 1.85 Å (Cu–N, the film's atom first); contacts within 1.17 times their covalent radii and 0.7 Å of both atoms' shortest: Cu–N 2.1 per nm² at 1.85–1.89 Å, Cu–P 1.1 per nm² at 2.17 Å, S–Ca 8.5 per nm² at 2.80–3.20 Å, Cu–Ca 1.1 per nm² at 3.23 Å", "structure": {"cell_A": [[0.0, 6.643, 0.0], [-14.092, 0.0, 0.0], [0.0, 0.0, 56.0]], "symbols": "Ca Ca P N Ca Ca Ca P N Ca Ca Ca P N Ca Ca Ca P N Ca Ca Ca P N Ca Ca Ca P N Ca Ca Ca P N Ca Ca Ca P N Ca Ca Ca P N Ca Ca Ca P N Ca Ca Ca P N Ca Ca Ca P N Ca Ca Ca P N Ca Ca Ca P N Ca Ca Ca P N Ca Ca Ca P N Ca Ca Ca P N Ca Ca Ca P N Ca Ca Ca P N Ca Ca Ca P N Ca Ca Ca P N Ca S Al S Al S Cu S Cu S Al S Al S Cu S Cu S Al S Al S Cu S Cu S Al S Al S Cu S Cu S Al S Al S Cu S Cu S Al S Al S Cu S Cu S Al S Al S Cu S Cu S Al S Al S Cu S Cu S Al S Al S Cu S Cu S Al S Al S Cu S Cu S Al S Al S Cu S Cu S Al S Al S Cu S Cu", "substrate_atoms": 105, "positions_from_the_learned_potential_A": [[-7.05, 5.43, 7.37], [-9.4, 3.08, 8.41], [-9.4, 6.52, 8.72], [-7.05, 3.47, 8.43], [-7.05, 1.42, 9.9], [-7.05, 4.7, 10.4], [-9.4, 0.04, 11.8], [-9.4, 3.27, 11.86], [-7.05, 6.62, 11.79], [-7.05, 4.98, 13.44], [-7.05, 1.66, 13.44], [-9.39, 3.32, 15.1], [-9.39, 0.0, 15.1], [-7.05, 3.32, 15.1], [-7.05, 1.66, 16.76], [-7.05, 4.98, 16.76], [-9.39, 0.0, 18.43], [-9.39, 3.32, 18.43], [-7.05, 0.0, 18.43], [-7.05, 4.98, 20.09], [-7.05, 1.66, 20.09], [-9.39, 3.32, 21.75], [-9.39, 0.0, 21.75], [-7.05, 3.32, 21.75], [-7.05, 1.66, 23.41], [-7.05, 4.98, 23.41], [-9.38, 6.55, 25.1], [-9.36, 3.35, 25.0], [-7.03, 6.6, 25.07], [-6.65, 4.73, 26.58], [-7.01, 1.47, 26.89], [-9.45, 3.49, 28.29], [-9.35, 6.64, 28.04], [-6.9, 3.4, 28.61], [-6.83, 5.54, 29.7], [-2.35, 5.43, 7.37], [-4.7, 3.08, 8.41], [-4.7, 6.52, 8.72], [-2.35, 3.47, 8.43], [-2.35, 1.42, 9.9], [-2.35, 4.7, 10.4], [-4.7, 0.04, 11.8], [-4.7, 3.27, 11.86], [-2.35, 6.62, 11.79], [-2.35, 4.98, 13.44], [-2.35, 1.66, 13.44], [-4.7, 3.32, 15.1], [-4.7, 0.0, 15.1], [-2.35, 3.32, 15.1], [-2.35, 1.66, 16.76], [-2.35, 4.98, 16.76], [-4.7, 0.0, 18.43], [-4.7, 3.32, 18.43], [-2.35, 0.0, 18.43], [-2.35, 4.98, 20.09], [-2.35, 1.66, 20.09], [-4.7, 3.32, 21.75], [-4.7, 0.0, 21.75], [-2.35, 3.32, 21.75], [-2.35, 1.66, 23.41], [-2.35, 4.98, 23.41], [-4.69, 0.12, 24.91], [-4.69, 3.28, 24.85], [-2.37, 6.63, 25.04], [-2.53, 4.77, 26.61], [-2.4, 1.48, 26.87], [-4.63, 2.61, 29.08], [-4.68, 6.53, 27.83], [-2.45, 3.42, 28.58], [-2.45, 5.7, 29.64], [-11.75, 5.43, 7.37], [-0.0, 3.08, 8.41], [-0.01, 6.52, 8.72], [-11.75, 3.47, 8.43], [-11.74, 1.42, 9.9], [-11.74, 4.7, 10.4], [-0.0, 0.04, 11.8], [-0.01, 3.27, 11.86], [-11.75, 6.62, 11.79], [-11.74, 4.98, 13.44], [-11.74, 1.66, 13.44], [0.0, 3.32, 15.1], [0.0, 0.0, 15.1], [-11.74, 3.32, 15.1], [-11.74, 1.66, 16.76], [-11.74, 4.98, 16.76], [0.0, 0.0, 18.43], [0.0, 3.32, 18.43], [-11.74, 0.0, 18.43], [-11.74, 4.98, 20.09], [-11.74, 1.66, 20.09], [0.0, 3.32, 21.75], [0.0, 0.0, 21.75], [-11.74, 3.32, 21.75], [-11.74, 1.66, 23.41], [-11.74, 4.98, 23.41], [-0.04, 0.08, 25.07], [-0.08, 3.27, 24.94], [-11.74, 0.0, 25.05], [-12.0, 4.75, 26.43], [-11.7, 1.46, 26.98], [-14.07, 3.1, 28.41], [-0.08, 6.48, 28.03], [-11.75, 3.51, 28.28], [-11.86, 5.38, 29.63], [-7.1, 5.79, 48.63], [-8.55, 0.23, 47.48], [-13.19, 0.21, 47.67], [-10.35, 3.47, 46.97], [-9.97, 5.67, 46.27], [-11.9, 0.18, 45.78], [-6.57, 4.58, 45.18], [-8.44, 5.76, 44.57], [-12.73, 5.72, 43.95], [-9.91, 2.41, 43.38], [-9.45, 4.57, 42.81], [-11.3, 5.73, 42.21], [-10.84, 1.25, 41.67], [-8.01, 4.65, 41.02], [-12.25, 4.63, 40.46], [-9.44, 1.36, 39.84], [-8.98, 3.54, 39.25], [-10.87, 4.66, 38.68], [-10.4, 0.18, 38.11], [-12.25, 1.33, 37.51], [-7.1, 5.72, 36.97], [-8.96, 0.26, 36.32], [-13.18, 0.21, 35.77], [-10.4, 3.59, 35.14], [-9.92, 5.78, 34.59], [-11.81, 0.23, 34.0], [-6.71, 4.61, 33.38], [-8.61, 5.73, 32.79], [-12.74, 5.67, 32.31], [-4.89, 4.96, 32.14], [-9.39, 4.7, 31.01], [-9.26, 0.83, 30.06], [-11.79, 3.57, 48.63], [-13.25, 4.66, 47.48], [-3.79, 4.64, 47.67], [-0.95, 1.26, 46.97], [-0.57, 3.45, 46.27], [-2.51, 4.61, 45.78], [-11.27, 2.37, 45.18], [-13.14, 3.54, 44.57], [-3.34, 3.51, 43.95], [-0.52, 0.19, 43.38], [-0.05, 2.36, 42.81], [-1.9, 3.51, 42.21], [-1.45, 5.68, 41.67], [-12.71, 2.44, 41.02], [-2.86, 2.42, 40.46], [-0.05, 5.79, 39.84], [-13.68, 1.33, 39.25], [-1.47, 2.44, 38.68], [-1.01, 4.61, 38.11], [-2.86, 5.76, 37.51], [-11.8, 3.5, 36.97], [-13.66, 4.69, 36.32], [-3.82, 4.65, 35.76], [-0.99, 1.32, 35.15], [-0.53, 3.5, 34.64], [-2.39, 4.6, 34.04], [-11.34, 2.38, 33.41], [-13.24, 3.51, 32.86], [-3.29, 3.42, 32.27], [-9.72, 2.66, 31.87], [-14.02, 2.46, 31.1], [-2.01, 2.96, 30.38], [-2.4, 1.36, 48.63], [-3.86, 2.45, 47.48], [-8.49, 2.42, 47.67], [-5.65, 5.69, 46.97], [-5.27, 1.24, 46.27], [-7.2, 2.39, 45.78], [-1.87, 0.16, 45.18], [-3.74, 1.33, 44.57], [-8.03, 1.29, 43.95], [-5.21, 4.62, 43.38], [-4.75, 0.14, 42.81], [-6.6, 1.3, 42.21], [-6.15, 3.47, 41.67], [-3.31, 0.22, 41.02], [-7.56, 0.21, 40.46], [-4.75, 3.57, 39.84], [-4.29, 5.76, 39.25], [-6.17, 0.23, 38.68], [-5.7, 2.39, 38.11], [-7.55, 3.55, 37.51], [-2.4, 1.29, 36.97], [-4.27, 2.48, 36.32], [-8.5, 2.44, 35.74], [-5.71, 5.77, 35.11], [-5.3, 1.34, 34.62], [-7.14, 2.45, 33.95], [-1.97, 0.12, 33.44], [-3.85, 1.28, 32.91], [-7.96, 1.25, 32.07], [-0.29, 0.52, 32.05], [-4.62, 0.27, 31.11], [-7.4, 2.39, 30.1]], "relaxed_positions_A": [[-7.05, 5.43, 7.37], [-9.4, 3.08, 8.41], [-9.4, 6.52, 8.72], [-7.05, 3.47, 8.43], [-7.05, 1.42, 9.9], [-7.05, 4.7, 10.4], [-9.4, 0.04, 11.8], [-9.4, 3.27, 11.86], [-7.05, 6.62, 11.79], [-7.05, 4.98, 13.44], [-7.05, 1.66, 13.44], [-9.39, 3.32, 15.1], [-9.39, 0.0, 15.1], [-7.05, 3.32, 15.1], [-7.05, 1.66, 16.76], [-7.05, 4.98, 16.76], [-9.39, 0.0, 18.43], [-9.39, 3.32, 18.43], [-7.05, 0.0, 18.43], [-7.05, 4.98, 20.09], [-7.05, 1.66, 20.09], [-9.39, 3.32, 21.75], [-9.39, 0.0, 21.75], [-7.05, 3.32, 21.75], [-7.05, 1.66, 23.41], [-7.05, 4.98, 23.41], [-9.38, 6.56, 25.09], [-9.33, 3.34, 25.09], [-7.03, 6.6, 25.1], [-6.65, 4.76, 26.57], [-7.02, 1.48, 26.86], [-9.44, 3.49, 28.25], [-9.35, 6.65, 28.08], [-6.9, 3.42, 28.68], [-6.83, 5.57, 29.69], [-2.35, 5.43, 7.37], [-4.7, 3.08, 8.41], [-4.7, 6.52, 8.72], [-2.35, 3.47, 8.43], [-2.35, 1.42, 9.9], [-2.35, 4.7, 10.4], [-4.7, 0.04, 11.8], [-4.7, 3.27, 11.86], [-2.35, 6.62, 11.79], [-2.35, 4.98, 13.44], [-2.35, 1.66, 13.44], [-4.7, 3.32, 15.1], [-4.7, 0.0, 15.1], [-2.35, 3.32, 15.1], [-2.35, 1.66, 16.76], [-2.35, 4.98, 16.76], [-4.7, 0.0, 18.43], [-4.7, 3.32, 18.43], [-2.35, 0.0, 18.43], [-2.35, 4.98, 20.09], [-2.35, 1.66, 20.09], [-4.7, 3.32, 21.75], [-4.7, 0.0, 21.75], [-2.35, 3.32, 21.75], [-2.35, 1.66, 23.41], [-2.35, 4.98, 23.41], [-4.68, 0.12, 24.93], [-4.69, 3.25, 24.92], [-2.36, 6.62, 25.06], [-2.52, 4.78, 26.59], [-2.37, 1.49, 26.84], [-4.62, 2.63, 29.0], [-4.69, 6.54, 27.85], [-2.44, 3.44, 28.61], [-2.49, 5.71, 29.6], [-11.75, 5.43, 7.37], [-0.0, 3.08, 8.41], [-0.01, 6.52, 8.72], [-11.75, 3.47, 8.43], [-11.74, 1.42, 9.9], [-11.74, 4.7, 10.4], [-0.0, 0.04, 11.8], [-0.01, 3.27, 11.86], [-11.75, 6.62, 11.79], [-11.74, 4.98, 13.44], [-11.74, 1.66, 13.44], [0.0, 3.32, 15.1], [0.0, 0.0, 15.1], [-11.74, 3.32, 15.1], [-11.74, 1.66, 16.76], [-11.74, 4.98, 16.76], [0.0, 0.0, 18.43], [0.0, 3.32, 18.43], [-11.74, 0.0, 18.43], [-11.74, 4.98, 20.09], [-11.74, 1.66, 20.09], [0.0, 3.32, 21.75], [0.0, 0.0, 21.75], [-11.74, 3.32, 21.75], [-11.74, 1.66, 23.41], [-11.74, 4.98, 23.41], [-0.03, 0.08, 25.07], [-0.08, 3.25, 25.02], [-11.74, -0.0, 25.08], [-12.01, 4.76, 26.46], [-11.71, 1.47, 26.96], [-14.06, 3.1, 28.43], [-0.07, 6.5, 28.1], [-11.73, 3.53, 28.33], [-11.84, 5.4, 29.64], [-7.1, 5.79, 48.7], [-8.56, 0.24, 47.55], [-13.19, 0.22, 47.75], [-10.35, 3.48, 47.05], [-9.97, 5.67, 46.34], [-11.91, 0.18, 45.86], [-6.58, 4.59, 45.25], [-8.44, 5.76, 44.64], [-12.74, 5.73, 44.02], [-9.92, 2.41, 43.46], [-9.45, 4.58, 42.89], [-11.3, 5.73, 42.29], [-10.85, 1.26, 41.75], [-8.01, 4.66, 41.09], [-12.26, 4.64, 40.54], [-9.45, 1.37, 39.92], [-8.99, 3.55, 39.33], [-10.87, 4.66, 38.76], [-10.41, 0.18, 38.19], [-12.25, 1.34, 37.59], [-7.1, 5.72, 37.04], [-8.97, 0.27, 36.39], [-13.18, 0.22, 35.84], [-10.4, 3.58, 35.2], [-9.92, 5.79, 34.66], [-11.81, 0.23, 34.05], [-6.73, 4.62, 33.48], [-8.61, 5.73, 32.84], [-12.73, 5.67, 32.37], [-4.92, 4.97, 32.23], [-9.4, 4.71, 31.07], [-9.22, 0.85, 30.08], [-11.8, 3.58, 48.7], [-13.26, 4.67, 47.55], [-3.8, 4.64, 47.75], [-0.96, 1.26, 47.05], [-0.57, 3.46, 46.34], [-2.51, 4.61, 45.86], [-11.27, 2.37, 45.25], [-13.14, 3.55, 44.64], [-3.34, 3.51, 44.02], [-0.52, 0.2, 43.46], [-0.06, 2.36, 42.89], [-1.9, 3.52, 42.29], [-1.45, 5.69, 41.75], [-12.71, 2.44, 41.09], [-2.86, 2.42, 40.54], [-0.05, 5.79, 39.92], [-13.68, 1.33, 39.33], [-1.48, 2.45, 38.76], [-1.01, 4.61, 38.19], [-2.86, 5.77, 37.59], [-11.8, 3.51, 37.04], [-13.66, 4.7, 36.39], [-3.81, 4.66, 35.84], [-1.0, 1.33, 35.21], [-0.53, 3.52, 34.7], [-2.4, 4.6, 34.07], [-11.35, 2.38, 33.47], [-13.25, 3.52, 32.9], [-3.31, 3.42, 32.33], [-9.73, 2.66, 31.91], [-14.05, 2.47, 31.16], [-2.02, 2.99, 30.4], [-2.4, 1.37, 48.7], [-3.86, 2.45, 47.55], [-8.49, 2.43, 47.75], [-5.65, 5.69, 47.05], [-5.27, 1.24, 46.34], [-7.21, 2.4, 45.86], [-1.88, 0.16, 45.25], [-3.75, 1.33, 44.64], [-8.04, 1.3, 44.02], [-5.22, 4.63, 43.46], [-4.75, 0.15, 42.89], [-6.6, 1.3, 42.29], [-6.15, 3.47, 41.75], [-3.32, 0.23, 41.09], [-7.56, 0.21, 40.54], [-4.75, 3.58, 39.92], [-4.29, 5.76, 39.33], [-6.17, 0.23, 38.76], [-5.71, 2.4, 38.19], [-7.56, 3.55, 37.59], [-2.41, 1.3, 37.04], [-4.27, 2.48, 36.39], [-8.5, 2.45, 35.82], [-5.72, 5.78, 35.19], [-5.29, 1.35, 34.68], [-7.14, 2.45, 34.01], [-1.98, 0.12, 33.52], [-3.86, 1.26, 32.94], [-7.97, 1.26, 32.16], [-0.3, 0.5, 32.1], [-4.63, 0.26, 31.15], [-7.39, 2.43, 30.16]], "largest_force_eV_per_A": 0.05}, "notes_on_the_results": {"warnings": ["Ca₃PN's bare levels, and so the dipole, are those of its partly filled plane, and may be far from a real surface's. So may the line-up, where the crystals hardly bond.", "The joined cell has rearranged, moving an atom of Cu in CuAlS₂ by 2.7 Å, and another search could end elsewhere.", "The crystals have begun to react or mix, and the values include that. These atoms have lost at least half of their shortest bonds to their own crystal, and are bonded to the other: 1 Cu of CuAlS₂ (from S to N)."]}, "run_times": ["structure search with the learned potential PET-MAD and D3 (201 atoms): 438 s on 16 vCPUs (AMD EPYC).", "r²SCAN+rVV10 potentials and edges of a bulk crystal in our DFT code, 2 runs (5 to 8 atoms): 4 to 6 s each on 16 vCPUs (AMD EPYC).", "HSE06 band edges of a bulk crystal in our DFT code, 2 runs (5 to 8 atoms): 7 to 15 s each on 16 vCPUs (AMD EPYC).", "r²SCAN+rVV10 relaxation of a slab in our DFT code, 5 runs (96 to 201 atoms): 163 to 1,816 s each on 16 vCPUs (Intel Xeon).", "r²SCAN+rVV10 single point of a slab in our DFT code, 5 runs (96 to 201 atoms): 80 to 838 s each on 16 vCPUs (Intel Xeon)."]}